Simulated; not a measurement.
{"series": "Core-level shifts of the host's atoms around a guest on a site of O in zircon, ZrSiO₄", "what_changes": "the guest and the charge, and with them at times the shape or the kind of site", "about": "These values are gathered from the members' own records, and the series may have further members that aren't given here. A pair of members is compared in the methods that have both. The methods disagree on it if two put it in opposite orders, each by more than any stated margin, and it's otherwise too close to tell if one is within that margin. Signs are counted likewise. A percentage is null where the mean size is within the margin. Agreement between methods doesn't show that they're right.", "quantities": [{"quantity": "the Zr 3d shift of the defect's own Zr, or else of the one whose bonds it changes most, or if our count of bonds finds none, of the one within 5.5 Å that has the largest initial-state shift, against its own site in the perfect crystal (or, if it's on none, the mean of the sites), in eV", "methods_and_checks": ["Each is a ΔSCF shift in VASP, with a whole core hole, on r²SCAN's structure in a cell of 180 sites, and is positive for a higher binding energy. A small v is a vacancy. This method missed its lab check: r²SCAN's shifts of hosts' atoms were a mean 56% off those measured for the same bonds at surfaces, at interfaces and in films, mostly too large at charged defects and too small at neutral ones, and its shifts of guests were 89% off. That of Si–H in silicon had the wrong sign, and no metal's line was checked."], "members": [{"member": "F_O(+1)", "note": "The Zr is on or near a site of its own, 2.3 Å from the nearest part of the defect, and has 7 O at 2.04 to 2.30 Å and 1 F at 2.31 Å.", "r²SCAN": 0.52, "HSE06": 0.55, "PBEsol": 0.51}, {"member": "N_O(-1)", "note": "The Zr is on or near a site of its own, 2.0 Å from the nearest part of the defect, and has 1 N at 2.03 Å and 7 O at 2.15 to 2.35 Å.", "r²SCAN": -1.13, "HSE06": -1.18, "PBEsol": -1.06}], "agreement": {"margin": 0.1, "all methods": {"on_each_member's_sign": {"agree": 2, "disagree": 0}, "on_each_pair's_order": {"agree": 1, "disagree": 0}}, "HSE06 against r²SCAN": {"on_each_member's_sign": {"agree": 2, "disagree": 0}, "on_each_pair's_order": {"agree": 1, "disagree": 0}, "mean_difference": -0.01, "mean_absolute_difference_as_percent_of_the_mean_size": 4.8, "mean_absolute_difference_in_changes_between_members_as_percent_of_their_mean_size": 4.8}, "PBEsol against r²SCAN": {"on_each_member's_sign": {"agree": 2, "disagree": 0}, "on_each_pair's_order": {"agree": 1, "disagree": 0}, "mean_difference": 0.03, "mean_absolute_difference_as_percent_of_the_mean_size": 4.8, "mean_absolute_difference_in_changes_between_members_as_percent_of_their_mean_size": 4.8}}}, {"quantity": "the O 1s shift of any O that is bonded to H, or else of the defect's own O, or else of the one whose bonds it changes most, or if our count of bonds finds none, of the one within 5.5 Å that has the largest initial-state shift, against its own site in the perfect crystal (or, if it's on none, the mean of the sites), in eV", "methods_and_checks": ["Each is a ΔSCF shift in VASP, with a whole core hole, on r²SCAN's structure in a cell of 180 sites, and is positive for a higher binding energy. A small v is a vacancy. This method missed its lab check: r²SCAN's shifts of hosts' atoms were a mean 56% off those measured for the same bonds at surfaces, at interfaces and in films, mostly too large at charged defects and too small at neutral ones, and its shifts of guests were 89% off. That of Si–H in silicon had the wrong sign, and no metal's line was checked."], "members": [{"member": "F_O(+1)", "note": "The O is on or near a site of its own, 2.4 Å from the nearest part of the defect, and has 1 Si at 1.59 Å and 2 Zr at 2.19 to 2.27 Å. It was chosen for its initial-state shift.", "r²SCAN": 0.82, "HSE06": 0.84, "PBEsol": 0.77}, {"member": "N_O(-1)", "note": "The O is on or near a site of its own, 2.5 Å from the nearest part of the defect, and has 1 Si at 1.64 Å and 2 Zr at 2.08 to 2.32 Å. It was chosen for its initial-state shift.", "r²SCAN": -0.63, "HSE06": -0.66, "PBEsol": -0.61}], "agreement": {"margin": 0.1, "all methods": {"on_each_member's_sign": {"agree": 2, "disagree": 0}, "on_each_pair's_order": {"agree": 1, "disagree": 0}}, "HSE06 against r²SCAN": {"on_each_member's_sign": {"agree": 2, "disagree": 0}, "on_each_pair's_order": {"agree": 1, "disagree": 0}, "mean_difference": -0.005, "mean_absolute_difference_as_percent_of_the_mean_size": 3.4, "mean_absolute_difference_in_changes_between_members_as_percent_of_their_mean_size": 3.4}, "PBEsol against r²SCAN": {"on_each_member's_sign": {"agree": 2, "disagree": 0}, "on_each_pair's_order": {"agree": 1, "disagree": 0}, "mean_difference": -0.015, "mean_absolute_difference_as_percent_of_the_mean_size": 4.8, "mean_absolute_difference_in_changes_between_members_as_percent_of_their_mean_size": 4.8}}}, {"quantity": "the Si 2p shift of the defect's own Si, or else of the one whose bonds it changes most, or if our count of bonds finds none, of the one within 5.5 Å that has the largest initial-state shift, against its own site in the perfect crystal (or, if it's on none, the mean of the sites), in eV", "methods_and_checks": ["Each is a ΔSCF shift in VASP, with a whole core hole, on r²SCAN's structure in a cell of 180 sites, and is positive for a higher binding energy. A small v is a vacancy. This method missed its lab check: r²SCAN's shifts of hosts' atoms were a mean 56% off those measured for the same bonds at surfaces, at interfaces and in films, mostly too large at charged defects and too small at neutral ones, and its shifts of guests were 89% off. That of Si–H in silicon had the wrong sign, and no metal's line was checked. In our tests on a few gas molecules, the frozen core of this PAW file for Si made Si 2p shifts about 10% larger than all-electron ΔSCF's in PySCF with bonds to F or Cl, and about 20% with bonds to O."], "members": [{"member": "F_O(+1)", "note": "The Si is on or near a site of its own, 1.7 Å from the nearest part of the defect, and has 3 O at 1.59 Å and 1 F at 1.68 Å.", "r²SCAN": 1.25, "HSE06": 1.29, "PBEsol": 1.18}, {"member": "N_O(-1)", "note": "The Si is on or near a site of its own, 1.7 Å from the nearest part of the defect, and has 3 O at 1.64 to 1.65 Å and 1 N at 1.65 Å.", "r²SCAN": -1.14, "HSE06": -1.16, "PBEsol": -1.07}], "agreement": {"margin": 0.1, "all methods": {"on_each_member's_sign": {"agree": 2, "disagree": 0}, "on_each_pair's_order": {"agree": 1, "disagree": 0}}, "HSE06 against r²SCAN": {"on_each_member's_sign": {"agree": 2, "disagree": 0}, "on_each_pair's_order": {"agree": 1, "disagree": 0}, "mean_difference": 0.01, "mean_absolute_difference_as_percent_of_the_mean_size": 2.5, "mean_absolute_difference_in_changes_between_members_as_percent_of_their_mean_size": 2.5}, "PBEsol against r²SCAN": {"on_each_member's_sign": {"agree": 2, "disagree": 0}, "on_each_pair's_order": {"agree": 1, "disagree": 0}, "mean_difference": 0.0, "mean_absolute_difference_as_percent_of_the_mean_size": 5.9, "mean_absolute_difference_in_changes_between_members_as_percent_of_their_mean_size": 5.9}}}]}